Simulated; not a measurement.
{"property": "structure and energy of a dislocation's core", "host": "InAs", "host_structure": "zinc-blende", "dislocation": "30° Shockley partial", "burgers_vector": "1/6⟨112⟩, 2.49 Å long", "line": "⟨110⟩", "glide_plane": "{111}", "form": "In core: glide set, unreconstructed; As core: another bonding, which relaxed from the start 'glide set, unreconstructed'", "series": "The 30° Shockley partial by host and by form, and the dislocations of InAs.", "cell": "A periodic cell of 288 atoms, 8.6 Å long along the line, has two straight dislocations of opposite sign, joined by a ribbon of intrinsic stacking fault. Each lies 20 Å from the nearest other, and the cell was strained to cancel its mean stress, except along the line. The two cores are chemically unlike, and can carry opposite charges, which shifts each one's electrostatic potential.", "method": "Plane-wave PAW DFT, at 0 K, with no vibrations or spin–orbit coupling. Every run has a cutoff of 330 eV (the middle of its fade, and below the program's default for many elements), with the DFT code's larger frozen core for As, and Gaussian smearing of 0.01 eV. r²SCAN relaxed the structures, at its own lattice. The values in HSE06 and LAK are single points on those, scaled for LAK to its own volume. Each supercell's energy follows the DFT code's search for lower electronic states, magnetic ones included. Forces are under 0.005 eV/Å on a 1×1×2 k-mesh that is shifted by a quarter step. The final energies and bands are on Γ-centred meshes, of 1×1×6 in r²SCAN and LAK, and 1×1×4 in HSE06.", "search": "Classical potentials, fitted to other crystals of this sort or to this one, relaxed 693 starts from elasticity, some after heating. DFT relaxed 3 of their low or well-known forms. The learned potential PET-MAD then relaxed 320 random leaps from the lowest, and DFT relaxed 2 of its other forms. Only neutral, stoichiometric cells of this period were tried.", "definition": "Energies are for each Å of one dislocation, as the mean of the two. The excess is over the same atoms in the perfect crystal, and depends on this cell. The core's energy is that less the array's anisotropic elastic energy and the fault's, such that a lone dipole of width d along x has 2 E_core + 2 K ln(d/b) + γd. So it depends on the choice of b as the core's radius. The excess volume is the cell's over the crystal's for the same atoms, at the crystal's length along the line. Forms are compared by the core's energy, with r²SCAN's elastic and fault energies in every method.", "known_errors": "This kind of calculation missed its check against measurements. Only 4 of 11 HSE06 level depths were within a factor of 1.5 (median error 61%), and those of partials in CdTe, ZnSe and GaN, which charge each other in these cells, were 680–850% too deep. r²SCAN matched 9 of 11 imaged forms, no better than guessing, missing AlN's edge and GaN's mixed core. Two spacings in CdTe were 1% and 11% too wide. Energies and bond lengths are unchecked. For the lowest forms of 12 partials and Lomer dislocations, a cell with 1.8 times the atoms changed the core's energy by 0.005 eV/Å (2%) on average, and the array's HSE06 gap by 0.05 eV (5%). Split and metallic cores can change several times as much. In 19 random cases, twice as many leaps from another seed found a lower form twice, by up to 0.015 eV/Å (4%), and once missed the first search's, by 0.07 eV/Å (12%). In 58 tests of r²SCAN, PBEsol and RPBE on small cells, these settings gave forces within 0.5% of those at 600 eV with the default cores.", "doubts": ["Some of these results are doubtful; see the notes after them."], "excess_energy_eV_per_ang": {"r²SCAN": 0.355, "HSE06": 0.364, "LAK": 0.377}, "in_r²SCAN": {"core_energy_eV_per_ang": 0.171, "elastic_energy_eV_per_ang": 0.166, "prefactor_K_eV_per_ang": 0.094, "fault_energy_mJ_per_m2": 26, "excess_volume_ang3_per_ang": 1.5, "crystal": {"lattice_ang": {"a": 6.11}, "stiffness_GPa": {"C11": 83, "C12": 45, "C44": 38}}}, "forms": {"energy_over_r²SCAN's_lowest_form_eV_per_ang": {"glide set, with its core atoms paired along the line": {"r²SCAN": 0.0, "HSE06": 0.0, "LAK": 0.0}, "In core: glide set, unreconstructed; As core: another bonding, which relaxed from the start 'glide set, unreconstructed'": {"r²SCAN": 0.043, "HSE06": 0.048, "LAK": 0.04}, "another bonding, which relaxed from the start 'shuffle set, without the glide set's core column'": {"r²SCAN": 0.284, "HSE06": 0.296, "LAK": 0.292}}, "agreement": "No method puts another form more than 0.005 eV/Å below r²SCAN's lowest.", "caution": "Some of these results are doubtful; see the notes after them.", "notes_on_the_results": {"caution": ["The forms' two cores ended from 21 to 26 Å apart along x. The elastic term makes up for that only roughly: one 60° core of Si differed by 0.06 eV/Å (18%) between 17 and 21 Å."]}}, "Kohn_Sham_levels": {"about": "In eV above the perfect crystal's valence edge, as the potential at the atoms farthest from the cores places it, and at the mesh's k-points. They include the shifts from the array's strain and its fault. Where has_gap is false, bands overlap or are partly filled. bands has up to four filled and four empty ones that reach into the gap (in a magnetic cell each is one spin's), each as its lowest and highest level, its filling, and at its end nearest mid-gap its shares within 2.3 bonds of the In core and the As core (where an even spread gives 0.12).", "r²SCAN": {"crystal's_gap": 0.08, "highest_filled_level": 0.24, "lowest_empty_level": 0.35, "has_gap": true}, "HSE06": {"crystal's_gap": 0.36, "highest_filled_level": 0.26, "lowest_empty_level": 0.46, "has_gap": true, "bands": [[-0.17, 0.1, 1.0, 0.02, 0.43], [-0.1, 0.18, 1.0, 0.07, 0.44], [0.08, 0.26, 1.0, 0.03, 0.52]]}, "LAK": {"crystal's_gap": 0.26, "highest_filled_level": 0.32, "lowest_empty_level": 0.44, "has_gap": true}}, "structure_in_r²SCAN": {"about": "z is along the line, and y normal to {111}. The atoms nearest to a core are given as element, x, y and z in Å from its middle, and Löwdin charge in e (less the cell's mean). Atoms count as bonded within 1.2 times the crystal's bond, and like ones that share no unlike neighbour within 1.22 times their covalent radii's sum and 1.4 bonds (1.5 if both lack a neighbour). A core is named after the element of most of its oddly bonded atoms.", "cell_ang": [[23.15, -21.19, 1.01], [21.84, 21.19, -1.22], [0.0, 0.0, 8.64]], "In core": {"period_ang": 4.32, "in_8.64_ang_of_line": {"rings_of_3_4_5_or_7_atoms": {}, "atoms_without_their_four_usual_neighbours": {"In bonded to 3 As": 2}}, "shortest_and_longest_bonds_ang": {"In–As": [2.58, 2.72]}, "least_and_greatest_bond_angle_deg": [93, 126], "least_and_greatest_Voronoi_volume_percent_over_the_crystal's": [-2.2, 16.7], "atoms": ["In 0.01 0.17 6.02 0.34", "In 0.01 0.17 1.70 0.34", "As -2.21 -1.00 6.61 -0.28", "As -2.21 -1.00 2.29 -0.28", "As 2.22 -1.01 1.11 -0.28", "As 2.22 -1.01 5.43 -0.28", "As 0.02 2.75 6.09 -0.28", "As 0.02 2.75 1.77 -0.28", "In -3.51 -0.04 0.10 0.27", "In -3.51 -0.04 4.42 0.27", "In 3.52 -0.04 7.61 0.28", "In 3.52 -0.04 3.29 0.28", "In -1.28 3.58 3.95 0.27", "In -1.28 3.58 8.27 0.27", "In -1.92 -3.67 2.56 0.27", "In -1.92 -3.67 6.88 0.27", "In 1.95 -3.69 0.82 0.28", "In 1.95 -3.69 5.14 0.28", "In 2.52 3.55 1.49 0.27", "In 2.52 3.55 5.81 0.27", "As -3.68 2.58 4.16 -0.28", "As -3.68 2.58 8.48 -0.28", "As 3.68 2.58 7.94 -0.28", "As 3.68 2.58 3.62 -0.28", "As -0.58 -4.47 0.44 -0.27", "As -0.58 -4.47 4.76 -0.27"]}, "As core": {"period_ang": 8.64, "in_8.64_ang_of_line": {"rings_of_3_4_5_or_7_atoms": {"4": 1}, "atoms_without_their_four_usual_neighbours": {"As bonded to 3 In": 2}}, "shortest_and_longest_bonds_ang": {"In–As": [2.59, 2.8]}, "least_and_greatest_bond_angle_deg": [79, 139], "least_and_greatest_Voronoi_volume_percent_over_the_crystal's": [-4.6, 4.0], "atoms": ["In 0.22 0.49 1.75 0.28", "In -0.50 0.49 5.57 0.28", "As 1.49 -0.33 8.27 -0.28", "As 1.55 -0.28 4.10 -0.29", "As -1.75 -0.26 7.73 -0.29", "As -1.83 -0.25 3.24 -0.29", "As -0.14 3.17 5.79 -0.27", "As -0.07 3.18 1.53 -0.27", "In 1.72 -2.83 0.32 0.26", "In 1.71 -2.86 4.61 0.28", "In -1.95 -2.81 7.17 0.27", "In -1.92 -2.86 2.86 0.28", "As -0.73 -3.79 0.66 -0.28", "As -0.74 -3.80 5.00 -0.28", "In 3.91 0.54 8.58 0.25", "In 3.98 0.61 4.27 0.27", "In -4.18 0.59 7.43 0.26", "In -1.39 4.00 7.95 0.29", "In -4.25 0.67 3.10 0.28", "In -1.38 4.10 3.62 0.27", "In 2.39 4.02 6.03 0.29", "In 2.42 4.09 1.70 0.27", "As 2.94 -3.77 6.78 -0.27", "As 2.96 -3.79 2.46 -0.27", "As 3.73 3.20 8.23 -0.27", "As 3.75 3.24 3.90 -0.27"]}}, "notes_on_the_results": {"doubts": ["In r²SCAN and LAK a filled level lies above the crystal's conduction edge. Only the small cell keeps those electrons there, and a lone core would probably give them up.", "The DFT code warned of gap_may_close in HSE06."]}, "run_times": ["r²SCAN relaxations of a clean dipole's atoms and cell, in the DFT code, 3 runs (288 atoms): 56 to 68 s each on one H200.", "r²SCAN single point of a clean dipole, with a search for lower electronic states, in the DFT code (288 atoms): 32 s on one H200.", "HSE06 single point of a clean dipole, with a search for lower electronic states, in the DFT code (288 atoms): 61 s on one H200.", "LAK single point of a clean dipole, with a search for lower electronic states, in the DFT code (288 atoms): 38 s on one H200.", "r²SCAN relaxations of the stacking fault alone, in the DFT code (12 atoms): 102 s on 8 vCPUs (AMD EPYC).", "a search for other forms of the cores, with the learned potential PET-MAD, 2 runs (288 atoms): 357 to 369 s each on 16 vCPUs (Intel Xeon).", "r²SCAN single point of the perfect supercell, with a search for lower electronic states, in the DFT code (288 atoms): 27 s on one H200.", "HSE06 single point of the perfect supercell, with a search for lower electronic states, in the DFT code (288 atoms): 36 s on one H200.", "LAK single point of the perfect supercell, with a search for lower electronic states, in the DFT code (288 atoms): 32 s on one H100."]}